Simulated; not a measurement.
{"formula": "LaPtF7", "space_group": "P2_1/c", "property": "effective masses", "method": {"name": "r²SCAN without spin–orbit coupling or phonons, as the bare bands' conductivity masses, averaged over each edge's carriers at 300 K", "program": "The DFT code and BoltzTraP2 26.3.1"}, "notes": ["A carrier's mass is the harmonic mean over directions.", "The distance to the next band is the least at one k-point, among the states within 0.1 eV of the edge.", "Spin–orbit coupling on its heavy atoms can change the masses markedly.", "Coordinates of k are in the reciprocal axes of the conventional cell.", "The remaining notes are on the crystal's structure and ground state.", "In our tests on compounds of Rh, Ir, Pd, Pt or Au with oxygen or a halogen, the gap in r²SCAN was typically 30 to 50% narrower than HSE06's, which may itself be too wide.", "With spin–orbit coupling a gap in r²SCAN is usually too narrow, so it needn't be nearer the real one than the gap without."], "caution": "Some of these results are doubtful; see the notes after them.", "structure": {"cell": {"a": 9.257, "b": 5.623, "c": 12.416, "beta": 118.45}, "sites": [["La", "4e", 0.1896, 0.2387, 0.2637], ["Pt", "4e", 0.2732, 0.7441, 0.0421], ["F", "4e", 0.0353, 0.7429, 0.9519], ["F", "4e", 0.0376, 0.608, 0.7303], ["F", "4e", 0.2608, 0.5644, 0.1707], ["F", "4e", 0.2717, 0.0337, 0.1262], ["F", "4e", 0.2799, 0.0495, 0.4624], ["F", "4e", 0.2893, 0.5728, 0.4159], ["F", "4e", 0.489, 0.2364, 0.3645]], "relaxed_in": "r²SCAN", "starting_structure": "a guess, made by putting other elements into another crystal's structure, and relaxing or resizing it with learned potentials"}, "values": {"electron_mass_mₑ": 16, "electron_masses_by_direction_mₑ": {"at 11° from c": 8.2, "at 11° from the normal to the bc plane": 26, "along b": 33}, "electron_density_of_states_mass_mₑ": 16, "effective_density_of_conduction_states_at_300_K_per_cm3": 1.6e+21, "conduction_bottom_at": "Γ", "distance_to_the_next_conduction_band_eV": 0.0, "hole_mass_mₑ": 9.0, "hole_masses_by_direction_mₑ": {"normal to the bc plane": 6.2, "along b": 11, "along c": 13}, "hole_density_of_states_mass_mₑ": 16, "effective_density_of_valence_states_at_300_K_per_cm3": 1.6e+21, "valence_top_at": "near k = (0.5, 0.4, 0)", "distance_to_the_next_valence_band_eV": 0.0}, "ground_state": {"method": "r²SCAN", "program": "dft", "energy_above_hull_meV_per_atom": 0, "magnetic_order": "none"}, "notes_on_the_results": {"notes": ["With spin–orbit coupling the valence top is at Γ, so the holes' masses may differ from these.", "The remaining notes are on the crystal's structure and ground state.", "The ground state's band edges weren't searched for again with spin–orbit coupling, so its gap with that may be too wide."], "on_the_method": {"known_error": "We have no test on bands as narrow as its electrons' and holes', whose masses depend strongly on the functional, and whose real carriers often hop as small polarons."}}, "run_times": {"this_property": ["r²SCAN single point with band energies, 6 runs (36 atoms, 24 k-points): from 7 s (bands at 2 k-points) to 73 s (bands at 320 k-points) on 16 vCPUs (AMD EPYC), summing to 5.0 min.", "BoltzTraP2, band interpolation and Boltzmann transport (36 atoms, 20 bands, 485 irreducible k-points): 5 s on 4 vCPUs (AMD EPYC).", "Together these used 80 vCPU-minutes."]}}